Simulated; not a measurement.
{"series": "Competing phases: a (hkl) superlattice of perovskite SrTiO₃ and SrHfO₃, with 1 and 3 planes of cations in turn, stress-free", "what_changes": "the layers' plane", "about": "These values are gathered from the members' own records, and the series may have further members that aren't given here. A pair of members is compared in the methods that have both. The methods disagree on it if two put it in opposite orders, each by more than any stated margin, and it's otherwise too close to tell if one is within that margin. Signs are counted likewise. A percentage is null where the mean size is within the margin. Agreement between methods doesn't show that they're right.", "quantities": [{"quantity": "its energy over the compounds into which it could split, in meV per formula unit", "methods_and_checks": ["DFT in VASP at 0 K, in small ordered cells, from structures that the learned potential PET-MAD proposed. Each functional has its own relaxations, but for HSE06, which is on the r²SCAN+rVV10 structures. For such cells it has no check against measurements."], "members": [{"member": "(001)", "r²SCAN+rVV10": 40.9, "PBEsol": 40.0, "LDA": 50.1, "HSE06": 39.4}, {"member": "(110)", "r²SCAN+rVV10": 50.8, "PBEsol": 48.0, "LDA": 56.6, "HSE06": 44.7}, {"member": "(111)", "r²SCAN+rVV10": 54.0, "PBEsol": 53.8, "LDA": 56.9, "HSE06": 54.3}], "agreement": {"margin": 1.5, "all methods": {"on_each_member's_sign": {"agree": 3, "disagree": 0}, "on_each_pair's_order": {"agree": 2, "disagree": 0, "too_close_to_tell": 1}}, "PBEsol against r²SCAN+rVV10": {"on_each_member's_sign": {"agree": 3, "disagree": 0}, "on_each_pair's_order": {"agree": 3, "disagree": 0}, "mean_difference": -1.3, "mean_absolute_difference_as_percent_of_the_mean_size": 2.7, "mean_absolute_difference_in_changes_between_members_as_percent_of_their_mean_size": 19.8}, "LDA against r²SCAN+rVV10": {"on_each_member's_sign": {"agree": 3, "disagree": 0}, "on_each_pair's_order": {"agree": 2, "disagree": 0, "too_close_to_tell": 1}, "mean_difference": 5.97, "mean_absolute_difference_as_percent_of_the_mean_size": 12.3, "mean_absolute_difference_in_changes_between_members_as_percent_of_their_mean_size": 48.1}, "HSE06 against r²SCAN+rVV10": {"on_each_member's_sign": {"agree": 3, "disagree": 0}, "on_each_pair's_order": {"agree": 3, "disagree": 0}, "mean_difference": -2.43, "mean_absolute_difference_as_percent_of_the_mean_size": 5.4, "mean_absolute_difference_in_changes_between_members_as_percent_of_their_mean_size": 48.9}}}]}